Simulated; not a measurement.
{"series": "Crystals of Br and Zr", "what_changes": "the composition, and with it the structure", "about": "These values are gathered from the members' own records, and the series may have further members that aren't given here. A pair of members is compared in the methods that have both. The methods disagree on it if two put it in opposite orders, each by more than any stated margin, and it's otherwise too close to tell if one is within that margin. Signs are counted likewise. A percentage is null where the mean size is within the margin. Agreement between methods doesn't show that they're right.", "quantities": [{"quantity": "the static energy of formation from the elements, in eV an atom", "methods_and_checks": ["Plane-wave PAW DFT, with no Hubbard U or spin–orbit coupling. rev-vdW-DF2 made the structures, and the other functionals are single points on those. Each energy had a search for lower electronic states, and is extrapolated to no smearing. optB88-vdW is close kin to rev-vdW-DF2, so their agreement shows little, and RPBE has no dispersion, which leaves layered and molecular crystals strained or unbound. Br is counted from the free molecule. This sort of solid hasn't been checked against measurements here."], "members": [{"member": "ZrBr4 in P2/c (13)", "rev-vdW-DF2": -1.659, "r²SCAN+rVV10": -1.835, "optB88-vdW": -1.743, "RPBE": -1.402}, {"member": "ZrBr3 in P6_3/mcm (193)", "rev-vdW-DF2": -1.639, "r²SCAN+rVV10": -1.818, "optB88-vdW": -1.717, "RPBE": -1.376}, {"member": "ZrBr2 in R-3 (148)", "rev-vdW-DF2": -1.479, "r²SCAN+rVV10": -1.659, "optB88-vdW": -1.552, "RPBE": -1.197}, {"member": "ZrBr in R-3m (166)", "rev-vdW-DF2": -1.192, "r²SCAN+rVV10": -1.346, "optB88-vdW": -1.24, "RPBE": -0.96}], "agreement": {"margin": 0.01, "all methods": {"on_each_member's_sign": {"agree": 4, "disagree": 0}, "on_each_pair's_order": {"agree": 6, "disagree": 0}}, "r²SCAN+rVV10 against rev-vdW-DF2": {"on_each_member's_sign": {"agree": 4, "disagree": 0}, "on_each_pair's_order": {"agree": 6, "disagree": 0}, "mean_difference": -0.172, "mean_absolute_difference_as_percent_of_the_mean_size": 11.5, "mean_absolute_difference_in_changes_between_members_as_percent_of_their_mean_size": 5.2}, "optB88-vdW against rev-vdW-DF2": {"on_each_member's_sign": {"agree": 4, "disagree": 0}, "on_each_pair's_order": {"agree": 6, "disagree": 0}, "mean_difference": -0.0708, "mean_absolute_difference_as_percent_of_the_mean_size": 4.7, "mean_absolute_difference_in_changes_between_members_as_percent_of_their_mean_size": 7.2}, "RPBE against rev-vdW-DF2": {"on_each_member's_sign": {"agree": 4, "disagree": 0}, "on_each_pair's_order": {"agree": 6, "disagree": 0}, "mean_difference": 0.259, "mean_absolute_difference_as_percent_of_the_mean_size": 17.3, "mean_absolute_difference_in_changes_between_members_as_percent_of_their_mean_size": 10.0}}}]}